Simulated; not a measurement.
{"material": "P2₁/m MoTe₂(001) on Cmce KO(111)", "family": "metals on semiconductors and insulators", "design": {"substrate": "KO", "film": "MoTe2 P2_1/m", "fit": 1}, "method": "One abrupt interface between two stoichiometric slabs in vacuum, at 0 K, with the film strained to the substrate. Indices are on the axes of each space group's standard setting. Each crystal was relaxed beforehand in r²SCAN+rVV10 in VASP. The learned potential PET-MAD ranked its faces and endings, and with D3 chose the arrangement, and but for magnetic metals and some other magnets set the film's thinning and inner displacements and each slab's far face, which DFT holds as they are. r²SCAN+rVV10 in our DFT code (PAW, 480 eV, dipole correction) relaxed up to 6 Å on each side of the interface, and the same atoms of each slab alone, for up to three pairs of endings. The values are those of the pair with the highest work of separation less the cost of its two cuts, which is the potential's less what the bare slabs gain in DFT. Band edges are those of the unstrained bulk crystals in HSE06, plus any spin–orbit shift from r²SCAN in VASP, lined up by the atoms' potentials in each slab's middle, and followed to the interface along any field there.", "check_against_measurements": {"summary": "The barriers were compared with published measurements on 249 pairs, whatever face was measured and with a pair's two barriers related by its measured gap, and were 0.45 eV off for electrons and 0.53 for holes (root mean square), with the largest misses on wide gaps. Their differences between two substrates under one metal beat predicting none, though for electrons only narrowly without the gaps of over 5 eV, but those between two metals on one substrate didn't: they were 0.44 eV off against 0.38, though 70% of those measured at 0.2 eV or more had the right sign. The works were compared with those of 62 pairs, mostly from liquid drops on ceramics or glass and then raised by 28% (the median by which the solid metals' calculated surface energies exceed their liquids' measured surface tensions), and were 0.76 J/m² too high on average, most of all on nitrides, SiC and diamond, and their differences were worse than predicting none (1.04 against 0.54 J/m²). The dipole is unchecked. Where two metals' barriers were calculated to differ by 0.65 eV or more, the measured difference was typically a third of that, so a ranking of metals is the calculation's, and may not hold in real contacts. The 25 electron barriers that were calculated at 0.6 eV or less, with 1.5 eV or more for holes, were 0.5 eV too low on average. About a fifth of the library was added after this comparison: most of its magnets, ordered alloys and semimetals, every crystal of over 24 atoms, and those with Pr, Nd or a noble gas. Eleven electron barriers with those metals, seven of them Cr's, were then 0.77 eV off, or 0.43 without Cr on BN, which was 2.2 eV too low. Three more were stopped unfinished.", "properties": {"electron barrier": {"bar": "missed, with an error in a change of substrate of 0.63 eV, against a bar of 0.40 and 1.31 for predicting no change", "least_change_taken_as_resolved": "0.65 eV"}, "hole barrier": {"bar": "missed, with an error in a change of substrate of 0.80 eV, against a bar of 0.40 and 1.71 for predicting no change", "least_change_taken_as_resolved": "0.8 eV"}}, "failed": {"a barrier's change between two metals on one substrate": "an error of 0.44 eV, against a bar of 0.40 and 0.38 for predicting no change", "work of separation": "an error in a change of 1.04 J/m², against a bar of 0.45 and 0.54 for predicting no change"}}, "known_limit": "Against measurements of liquid metals on crystals with a gap, this method's works of separation did worse than predicting no change. They are those of ideal, clean faces, and can be many times the measured ones, above all on diamond, SiC and nitrides.", "warnings": ["Nothing tests how far the two crystals would react in time, or whether this interface could be grown. Other faces, endings or oxygen contents can give very different values."], "caution": "Some of these results are doubtful; see the notes after them.", "substrate": {"formula": "KO", "space_group": "Cmce", "lattice_lengths_A": [6.664, 6.911, 6.423], "face": "(111)", "cells_in_the_ending": 1, "outer_planes_before_relaxing": "K, KO at 0.7 Å, O₂ at 1.3 Å, KO at 1.9 Å", "on_the_relaxed_bare_face": "each element's outermost atom lies at a depth of 0.0 Å for K and 0.6 Å for O", "hse06_gap_eV": 4.24, "r2scan_rvv10_gap_without_spin_orbit_coupling_eV": 2.93, "spin_orbit_coupling_included": false, "bare_ionisation_energy_eV": 3.02, "bare_electron_affinity_eV": -1.21}, "film": {"formula": "MoTe2", "space_group": "P2_1/m", "lattice_lengths_A": [6.331, 3.497, 14.167], "face": "(001)", "cells_in_the_ending": 1, "outer_planes_before_relaxing": "Te, Te at 0.6 Å, Mo₂ at 2.1 Å", "on_the_relaxed_bare_face": "each element's outermost atom lies at a depth of 0.0 Å for Te and 1.9 Å for Mo", "note": "The lattice lengths are the unstrained crystal's, and the bare levels the strained film's.", "bare_work_function_eV": 4.73}, "fit": "7 cells of MoTe₂(001) on 4 of KO(111), with [120] along [01-1], in 153.9 Å² and 244 atoms; the film is strained by +0.0% and −0.7% in the plane and +0.8% along its normal", "values": {"electron_barrier_eV": 3.31, "hole_barrier_eV": 0.93, "work_of_separation_J_per_m2": 0.38, "shortest_distance_across_A": 3.39, "interface_dipole_eV": 2.63}, "standard_errors": {"electron_barrier_eV": 0.02, "hole_barrier_eV": 0.02, "shortest_distance_across_A": 0.03}, "definitions": {"electron_barrier_eV": "The substrate's conduction edge less the Fermi level.", "hole_barrier_eV": "The Fermi level less the substrate's valence edge.", "work_of_separation_J_per_m2": "The energy to part the interface into two relaxed slabs, with the film still strained.", "shortest_distance_across_A": "The shortest distance between an atom of the substrate and one of the film.", "interface_dipole_eV": "How far joining raises the film's levels against the substrate's, from where a common vacuum level puts them.", "standard_errors": "Rough allowances for tied endings, a field in a slab, charge in r²SCAN's bands or a semimetal's gap on the k-mesh. They aren't statistical, and leave out the method's own error."}, "search": ["the learned potential PET-MAD, with D3's dispersion, relaxed 32 placings of 2 pairs of endings, and has a work of separation of 0.55 J/m² for this one", "KO ends, before relaxing and in one cell of its face, in K, KO at 0.7 Å, O₂ at 1.3 Å, KO at 1.9 Å", "MoTe₂ ends, before relaxing and in one cell of its face, in Te, Te at 0.6 Å, Mo₂ at 2.1 Å"], "other_endings": ["in the same DFT with MoTe₂ ending in another arrangement of the same planes, which ranks 0.00 J/m² behind: electron barrier 3.35 eV, hole barrier 0.89 eV, dipole +2.63 eV and work of separation 0.38 J/m², with a bare work function of 4.76 eV for MoTe₂ and Te–K nearest across (its joined cell's furthest atom, of K, moved 0.42 Å; less sure, for a field in a slab)", "another pair of endings ties with the first, in this ranking or in the potential's alone, so its values could have come first"], "bonding": "shortest distance across 3.39 Å (Te–K, the film's atom first); contacts within 1.17 times their covalent radii and 0.7 Å of both atoms' shortest: Te–K 8.4 per nm² at 3.39–3.94 Å", "structure": {"cell_A": [[-4.975, 8.017, 0.0], [-14.226, -8.017, 0.0], [0.0, 0.0, 44.8]], "symbols": "K K O O O O K K K K O O O O K K K K O O O O K K K K O O O O K K K K O O O O K K K K O O O O K K K K O O O O K K K K O O O O K K K K O O O O K K K K O O O O K K K K O O O O K K K K O O O O K K K K O O O O K K K K O O O O K K K K O O O O K K K K O O O O K K K K O O O O K K K K O O O O K K K K O O O O K K K K O O O O K K Te Te Mo Mo Te Te Te Te Mo Mo Te Te Te Te Mo Mo Te Te Te Te Mo Mo Te Te Te Te Mo Mo Te Te Te Te Mo Mo Te Te Te Te Mo Mo Te Te Te Te Mo Mo Te Te Te Te Mo Mo Te Te Te Te Mo Mo Te Te Te Te Mo Mo Te Te Te Te Mo Mo Te Te Te Te Mo Mo Te Te Te Te Mo Mo Te Te", "substrate_atoms": 160, "positions_from_the_learned_potential_A": [[-10.59, 3.9, 6.53], [-7.24, -0.61, 7.04], [-8.01, -3.2, 7.09], [-10.57, 1.53, 7.68], [-9.69, 0.32, 7.82], [-7.15, -2.98, 8.32], [-12.98, 2.44, 8.34], [-4.73, -2.03, 9.04], [-10.49, 1.01, 10.26], [-7.08, -3.53, 10.95], [-12.88, 1.94, 10.96], [-5.59, -1.37, 11.48], [-9.51, -2.59, 11.63], [-12.0, 2.13, 12.16], [-8.0, -0.43, 12.17], [-9.41, -4.96, 12.87], [-5.51, -1.87, 14.09], [-11.9, 1.62, 14.79], [-7.9, -0.94, 14.79], [-10.39, 3.78, 15.32], [-14.31, 2.56, 15.48], [-7.02, -0.74, 16.01], [-7.83, -3.3, 16.01], [-14.21, 0.18, 16.71], [-10.31, 3.28, 17.93], [-6.92, -1.25, 18.63], [-7.73, -3.81, 18.64], [-10.22, 0.91, 19.17], [-9.35, -0.3, 19.29], [-6.84, -3.61, 19.82], [-12.65, 1.86, 19.92], [-9.22, -2.68, 20.58], [-10.2, 0.34, 21.84], [-11.75, 3.91, 22.6], [-12.62, 1.31, 22.51], [-5.21, -2.02, 22.99], [-9.16, -3.2, 23.13], [-11.74, 1.51, 23.69], [-7.75, -1.08, 24.16], [-14.11, 2.42, 24.55], [-5.79, 3.9, 6.53], [-2.44, -0.61, 7.04], [-8.18, 4.81, 7.09], [-5.77, 1.53, 7.68], [-4.89, 0.32, 7.82], [-7.33, 5.03, 8.32], [-8.18, 2.44, 8.34], [-4.9, 5.98, 9.04], [-5.69, 1.01, 10.26], [-7.26, 4.49, 10.95], [-8.08, 1.94, 10.96], [-5.77, 6.65, 11.48], [-4.71, -2.59, 11.63], [-7.2, 2.13, 12.16], [-3.2, -0.43, 12.17], [-9.59, 3.06, 12.87], [-5.69, 6.15, 14.09], [-7.1, 1.62, 14.79], [-3.1, -0.94, 14.79], [-5.59, 3.78, 15.32], [-9.51, 2.56, 15.48], [-2.22, -0.74, 16.01], [-8.0, 4.71, 16.01], [-9.41, 0.18, 16.71], [-5.51, 3.28, 17.93], [-7.1, 6.77, 18.63], [-7.9, 4.2, 18.64], [-5.42, 0.91, 19.17], [-4.55, -0.31, 19.28], [-7.02, 4.4, 19.82], [-7.85, 1.85, 19.9], [-9.39, 5.33, 20.58], [-5.44, 0.27, 21.81], [-6.94, 3.91, 22.5], [-7.83, 1.27, 22.49], [-5.37, 5.99, 22.94], [-9.32, 4.81, 23.13], [-6.89, 1.51, 23.62], [-2.95, -1.09, 24.13], [-9.2, 2.46, 24.46], [-15.22, -4.12, 6.53], [-16.84, -0.61, 7.04], [-3.38, 4.81, 7.09], [-0.97, 1.53, 7.68], [-14.32, -7.7, 7.82], [-16.75, -2.98, 8.32], [-3.38, 2.44, 8.34], [-14.33, -2.03, 9.04], [-0.89, 1.01, 10.26], [-16.68, -3.53, 10.95], [-3.28, 1.94, 10.96], [-15.19, -1.37, 11.48], [-4.88, 5.43, 11.63], [-2.4, 2.13, 12.16], [-17.6, -0.43, 12.17], [-4.79, 3.06, 12.87], [-15.11, -1.87, 14.09], [-2.3, 1.62, 14.79], [-17.5, -0.94, 14.79], [-15.02, -4.24, 15.32], [-4.71, 2.56, 15.48], [-16.62, -0.74, 16.01], [-3.2, 4.71, 16.01], [-4.61, 0.18, 16.71], [-14.94, -4.74, 17.93], [-16.52, -1.25, 18.63], [-3.1, 4.2, 18.64], [-0.62, 0.91, 19.17], [-18.94, -0.3, 19.28], [-16.44, -3.61, 19.82], [-3.06, 1.84, 19.89], [-4.58, 5.34, 20.53], [-0.62, 0.29, 21.81], [-16.34, -4.15, 22.48], [-3.02, 1.23, 22.44], [-14.85, -2.03, 22.9], [-4.52, 4.78, 23.04], [-2.15, 1.48, 23.62], [-17.26, -1.15, 23.95], [-4.5, 2.46, 24.27], [-10.42, -4.12, 6.53], [-12.04, -0.61, 7.04], [-12.81, -3.2, 7.09], [-15.37, 1.53, 7.68], [-14.49, 0.32, 7.82], [-11.95, -2.98, 8.32], [-12.81, -5.58, 8.34], [-9.53, -2.03, 9.04], [-15.29, 1.01, 10.26], [-11.88, -3.53, 10.95], [-12.7, -6.08, 10.96], [-10.39, -1.37, 11.48], [-14.31, -2.59, 11.63], [-11.82, -5.89, 12.16], [-12.8, -0.43, 12.17], [-14.21, -4.96, 12.87], [-10.31, -1.87, 14.09], [-11.72, -6.4, 14.79], [-12.7, -0.94, 14.79], [-10.22, -4.24, 15.32], [-14.13, -5.46, 15.48], [-11.82, -0.74, 16.01], [-12.63, -3.3, 16.01], [-14.04, -7.83, 16.71], [-10.14, -4.74, 17.93], [-11.72, -1.25, 18.63], [-12.53, -3.81, 18.64], [-15.02, 0.91, 19.17], [-14.14, -0.3, 19.29], [-11.63, -3.61, 19.82], [-12.48, -6.16, 19.92], [-14.01, -2.68, 20.53], [-15.02, 0.35, 21.82], [-11.57, -4.13, 22.61], [-12.44, -6.75, 22.5], [-10.03, -2.0, 22.99], [-13.97, -3.22, 23.05], [-16.55, 1.48, 23.69], [-12.56, -1.07, 23.89], [-14.02, -5.68, 24.43], [-9.85, -5.24, 38.27], [-13.27, -6.37, 37.7], [-14.47, 0.95, 36.32], [-11.43, -4.93, 36.11], [-12.63, 2.39, 34.75], [-16.06, 1.25, 34.16], [-12.39, 0.58, 31.31], [-10.17, -5.16, 30.74], [-12.73, 2.43, 29.37], [-12.0, -6.61, 29.18], [-14.56, 0.95, 27.82], [-12.3, -4.75, 27.25], [-15.43, -0.65, 38.27], [-4.63, 6.22, 37.7], [-15.08, -2.49, 36.32], [-17.02, -0.35, 36.11], [-13.24, -1.04, 34.75], [-16.67, -2.18, 34.16], [-12.99, -2.86, 31.33], [-15.76, -0.59, 30.73], [-13.34, -1.05, 29.36], [-17.59, -2.02, 29.14], [-15.16, -2.46, 27.77], [-17.94, -0.16, 27.22], [-9.23, -1.8, 38.27], [-12.66, -2.94, 37.7], [-8.89, -3.63, 36.32], [-10.82, -1.49, 36.11], [-7.04, -2.19, 34.75], [-10.47, -3.33, 34.16], [-11.75, 4.03, 31.3], [-9.53, -1.72, 30.75], [-7.14, -2.18, 29.32], [-11.38, -3.13, 29.19], [-8.98, -3.61, 27.78], [-11.74, -1.33, 27.23], [-8.01, 5.07, 38.27], [-11.43, 3.93, 37.7], [-7.66, 3.24, 36.32], [-9.6, 5.38, 36.11], [-5.82, 4.68, 34.75], [-9.25, 3.54, 34.16], [-5.56, 2.88, 31.28], [-8.33, 5.15, 30.72], [-5.92, 4.7, 29.32], [-10.16, 3.75, 29.14], [-7.75, 3.26, 27.76], [-5.57, -2.49, 27.15], [-8.62, 1.64, 38.27], [-12.04, 0.5, 37.7], [-8.28, -0.2, 36.32], [-10.21, 1.94, 36.11], [-6.43, 1.25, 34.75], [-9.86, 0.11, 34.16], [-6.18, -0.56, 31.27], [-8.94, 1.73, 30.7], [-6.52, 1.28, 29.33], [-10.78, 0.24, 29.18], [-8.37, -0.17, 27.78], [-11.16, 2.09, 27.25], [-2.43, 0.49, 38.27], [-5.85, -0.65, 37.7], [-7.05, 6.68, 36.32], [-4.01, 0.8, 36.11], [-0.24, 0.1, 34.75], [-3.66, -1.04, 34.16], [-4.97, 6.31, 31.28], [-2.77, 0.57, 30.68], [-0.35, 0.13, 29.33], [-4.59, -0.95, 29.14], [-7.14, 6.69, 27.76], [-4.92, 0.94, 27.24], [-16.04, -4.09, 38.27], [-5.24, 2.79, 37.7], [-1.47, 2.09, 36.32], [-3.4, 4.24, 36.11], [-13.85, -4.48, 34.75], [-3.05, 2.4, 34.16], [-13.63, -6.29, 31.29], [-16.36, -3.99, 30.72], [-13.94, -4.43, 29.35], [-3.96, 2.62, 29.14], [-1.54, 2.14, 27.77], [-4.33, 4.43, 27.18]], "relaxed_positions_A": [[-10.59, 3.9, 6.53], [-7.24, -0.61, 7.04], [-8.01, -3.2, 7.09], [-10.57, 1.53, 7.68], [-9.69, 0.32, 7.82], [-7.15, -2.98, 8.32], [-12.98, 2.44, 8.34], [-4.73, -2.03, 9.04], [-10.49, 1.01, 10.26], [-7.08, -3.53, 10.95], [-12.88, 1.94, 10.96], [-5.59, -1.37, 11.48], [-9.51, -2.59, 11.63], [-12.0, 2.13, 12.16], [-8.0, -0.43, 12.17], [-9.41, -4.96, 12.87], [-5.51, -1.87, 14.09], [-11.9, 1.62, 14.79], [-7.9, -0.94, 14.79], [-10.39, 3.78, 15.32], [-14.31, 2.56, 15.48], [-7.02, -0.74, 16.01], [-7.83, -3.3, 16.01], [-14.21, 0.18, 16.71], [-10.31, 3.28, 17.93], [-6.92, -1.25, 18.63], [-7.73, -3.81, 18.64], [-10.22, 0.91, 19.17], [-9.35, -0.31, 19.32], [-6.85, -3.61, 19.84], [-12.64, 1.85, 19.89], [-9.23, -2.68, 20.54], [-10.19, 0.36, 21.81], [-11.74, 3.92, 22.55], [-12.61, 1.32, 22.53], [-5.18, -2.0, 23.01], [-9.15, -3.16, 23.13], [-11.7, 1.54, 23.69], [-7.7, -1.04, 24.11], [-14.09, 2.45, 24.53], [-5.79, 3.9, 6.53], [-2.44, -0.61, 7.04], [-8.18, 4.81, 7.09], [-5.77, 1.53, 7.68], [-4.89, 0.32, 7.82], [-7.33, 5.03, 8.32], [-8.18, 2.44, 8.34], [-4.9, 5.98, 9.04], [-5.69, 1.01, 10.26], [-7.26, 4.49, 10.95], [-8.08, 1.94, 10.96], [-5.77, 6.65, 11.48], [-4.71, -2.59, 11.63], [-7.2, 2.13, 12.16], [-3.2, -0.43, 12.17], [-9.59, 3.06, 12.87], [-5.69, 6.15, 14.09], [-7.1, 1.62, 14.79], [-3.1, -0.94, 14.79], [-5.59, 3.78, 15.32], [-9.51, 2.56, 15.48], [-2.22, -0.74, 16.01], [-8.0, 4.71, 16.01], [-9.41, 0.18, 16.71], [-5.51, 3.28, 17.93], [-7.1, 6.77, 18.63], [-7.9, 4.2, 18.64], [-5.42, 0.91, 19.17], [-4.55, -0.31, 19.3], [-7.03, 4.4, 19.84], [-7.84, 1.84, 19.87], [-9.4, 5.33, 20.54], [-5.42, 0.29, 21.78], [-6.93, 3.93, 22.48], [-7.81, 1.26, 22.51], [-5.35, 6.02, 22.95], [-9.31, 4.84, 23.14], [-6.85, 1.54, 23.61], [-2.88, -1.05, 24.08], [-9.18, 2.47, 24.43], [-15.22, -4.12, 6.53], [-16.84, -0.61, 7.04], [-3.38, 4.81, 7.09], [-0.97, 1.53, 7.68], [-14.32, -7.7, 7.82], [-16.75, -2.98, 8.32], [-3.38, 2.44, 8.34], [-14.33, -2.03, 9.04], [-0.89, 1.01, 10.26], [-16.68, -3.53, 10.95], [-3.28, 1.94, 10.96], [-15.19, -1.37, 11.48], [-4.88, 5.43, 11.63], [-2.4, 2.13, 12.16], [-17.6, -0.43, 12.17], [-4.79, 3.06, 12.87], [-15.11, -1.87, 14.09], [-2.3, 1.62, 14.79], [-17.5, -0.94, 14.79], [-15.02, -4.24, 15.32], [-4.71, 2.56, 15.48], [-16.62, -0.74, 16.01], [-3.2, 4.71, 16.01], [-4.61, 0.18, 16.71], [-14.94, -4.74, 17.93], [-16.52, -1.25, 18.63], [-3.1, 4.2, 18.64], [-0.62, 0.91, 19.17], [-18.94, -0.3, 19.3], [-16.45, -3.62, 19.83], [-3.05, 1.84, 19.86], [-4.6, 5.34, 20.5], [-0.6, 0.31, 21.78], [-16.34, -4.13, 22.45], [-3.01, 1.23, 22.46], [-14.81, -2.02, 22.93], [-4.5, 4.83, 23.05], [-2.11, 1.51, 23.6], [-17.22, -1.1, 23.91], [-4.48, 2.47, 24.24], [-10.42, -4.12, 6.53], [-12.04, -0.61, 7.04], [-12.81, -3.2, 7.09], [-15.37, 1.53, 7.68], [-14.49, 0.32, 7.82], [-11.95, -2.98, 8.32], [-12.81, -5.58, 8.34], [-9.53, -2.03, 9.04], [-15.29, 1.01, 10.26], [-11.88, -3.53, 10.95], [-12.7, -6.08, 10.96], [-10.39, -1.37, 11.48], [-14.31, -2.59, 11.63], [-11.82, -5.89, 12.16], [-12.8, -0.43, 12.17], [-14.21, -4.96, 12.87], [-10.31, -1.87, 14.09], [-11.72, -6.4, 14.79], [-12.7, -0.94, 14.79], [-10.22, -4.24, 15.32], [-14.13, -5.46, 15.48], [-11.82, -0.74, 16.01], [-12.63, -3.3, 16.01], [-14.04, -7.83, 16.71], [-10.14, -4.74, 17.93], [-11.72, -1.25, 18.63], [-12.53, -3.81, 18.64], [-15.02, 0.91, 19.17], [-14.14, -0.3, 19.31], [-11.65, -3.61, 19.84], [-12.47, -6.17, 19.89], [-14.03, -2.68, 20.5], [-14.99, 0.37, 21.79], [-11.56, -4.12, 22.55], [-12.43, -6.74, 22.52], [-10.0, -1.99, 23.0], [-13.96, -3.19, 23.07], [-16.51, 1.52, 23.67], [-12.53, -1.04, 23.88], [-14.01, -5.65, 24.4], [-9.29, -5.33, 38.46], [-12.71, -6.47, 37.89], [-13.92, 0.85, 36.51], [-10.87, -5.03, 36.3], [-12.07, 2.29, 34.95], [-15.5, 1.16, 34.35], [-12.41, 0.58, 31.34], [-10.18, -5.16, 30.76], [-12.74, 2.41, 29.38], [-12.02, -6.59, 29.19], [-14.57, 0.96, 27.82], [-12.3, -4.75, 27.25], [-14.87, -0.75, 38.46], [-4.07, 6.13, 37.89], [-14.53, -2.58, 36.51], [-16.46, -0.44, 36.3], [-12.69, -1.14, 34.95], [-16.11, -2.28, 34.35], [-13.03, -2.86, 31.34], [-15.78, -0.58, 30.74], [-13.35, -1.03, 29.38], [-17.6, -2.0, 29.17], [-15.17, -2.46, 27.79], [-17.93, -0.15, 27.23], [-8.68, -1.9, 38.46], [-12.1, -3.04, 37.89], [-8.33, -3.73, 36.51], [-10.26, -1.59, 36.3], [-6.49, -2.29, 34.95], [-9.91, -3.43, 34.35], [-11.79, 4.03, 31.32], [-9.56, -1.71, 30.75], [-7.15, -2.18, 29.35], [-11.4, -3.15, 29.21], [-8.99, -3.61, 27.81], [-11.71, -1.33, 27.27], [-7.46, 4.97, 38.46], [-10.88, 3.83, 37.89], [-7.11, 3.14, 36.51], [-9.04, 5.28, 36.3], [-5.27, 4.58, 34.95], [-8.69, 3.45, 34.35], [-5.59, 2.88, 31.3], [-8.35, 5.15, 30.73], [-5.93, 4.7, 29.34], [-10.19, 3.72, 29.17], [-7.77, 3.26, 27.79], [-5.54, -2.49, 27.2], [-8.07, 1.54, 38.46], [-11.49, 0.4, 37.89], [-7.72, -0.29, 36.51], [-9.65, 1.85, 36.3], [-5.88, 1.15, 34.95], [-9.3, 0.01, 34.35], [-6.21, -0.56, 31.31], [-8.95, 1.73, 30.74], [-6.54, 1.26, 29.35], [-10.79, 0.29, 29.2], [-8.38, -0.16, 27.8], [-11.15, 2.1, 27.24], [-1.87, 0.39, 38.46], [-5.29, -0.75, 37.89], [-6.5, 6.58, 36.51], [-3.46, 0.7, 36.3], [0.32, 0.0, 34.95], [-3.11, -1.14, 34.35], [-5.0, 6.31, 31.3], [-2.77, 0.57, 30.72], [-0.34, 0.13, 29.35], [-4.6, -0.88, 29.17], [-7.15, 6.7, 27.79], [-4.93, 0.94, 27.24], [-15.49, -4.19, 38.46], [-4.68, 2.69, 37.89], [-0.91, 2.0, 36.51], [-2.84, 4.14, 36.3], [-13.3, -4.58, 34.95], [-2.5, 2.3, 34.35], [-13.64, -6.29, 31.32], [-16.39, -4.0, 30.72], [-13.95, -4.46, 29.36], [-3.98, 2.59, 29.16], [-1.56, 2.13, 27.78], [-4.31, 4.42, 27.21]], "largest_force_eV_per_A": 0.035}, "notes_on_the_results": {"warnings": ["MoTe₂ has few states at its Fermi level, which its faces, strain or doping can therefore move, and it's calculated without spin–orbit coupling."]}, "run_times": ["structure search with the learned potential PET-MAD and D3 (244 atoms): 290 s on 16 vCPUs (Intel Xeon).", "r²SCAN+rVV10 potentials and edges of a bulk crystal in our DFT code (8 atoms): 4 s on 16 vCPUs (AMD EPYC).", "HSE06 band edges of a bulk crystal in our DFT code (8 atoms): 7 s on 16 vCPUs (AMD EPYC).", "r²SCAN+rVV10 relaxation of a slab in our DFT code, 5 runs (84 to 244 atoms): 227 to 3,388 s each on 16 vCPUs (Intel Xeon).", "r²SCAN+rVV10 single point of a slab in our DFT code, 3 runs (160 to 244 atoms): 175 to 1,606 s each on 60 vCPUs (Intel Xeon).", "r²SCAN+rVV10 single point of a slab in our DFT code, 2 runs (84 atoms): 189 to 201 s each on 16 vCPUs (Intel Xeon)."]}